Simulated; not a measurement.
{"formula": "Cs2LiHfSb2", "space_group": "Ibam", "property": "orbital make-up of the electronic states", "method": {"name": "r²SCAN+rVV10, with Löwdin's projections of the states", "program": "our DFT code", "known_error": "In our tests on 61 crystals, our DFT code and VASP agreed within 0.05 eV on a centre and 1 point on a share nine times in ten, but another choice of orbitals often changes a share by 10 to 60% of itself, and typically moves a centre by 0.1 eV, or by 0.3 for an early metal's d and 0.7 for a metal's p."}, "notes": ["Our DFT code projects the states on free atoms' orbitals, made orthogonal by Löwdin's method, and our own script averages over energy, so counts and shares are approximate.", "A shell's centre is the mean energy of the middle 80% of its filled states, over all its element's atoms, and its marks are the means around their 10% and 90% points. Its count includes its share of the bonds, so a formally empty shell has one too.", "Energies are from the valence-band top, and states are counted down to −17 eV. A shell may have gaps between its marks, so its centre is a mean and needn't be a level. Weight in a distant band can pull a mark far out, and the centre too.", "The shares of the highest filled and the lowest empty state are means over any states that are degenerate with them. Those within 0.3 eV can differ, since a flatter band nearby can outweigh that state.", "The rest of the states lies in shells that aren't named, such as most elements' outer s, or in no orbital, as between the atoms. At the lowest empty state it is so large that the named shells are a poor description. Most metals' empty p shells aren't projected on, so their neighbours' counts and shares take in part of that weight.", "The empty d shell of Cs isn't projected on, so the other atoms' shares take in part of that weight.", "These states are calculated without spin–orbit coupling, which would split Cs 5p, Hf 5d and Sb 5p.", "The remaining notes are on the crystal's structure and ground state.", "r²SCAN+rVV10 can choose the wrong magnetic order, or give one to a crystal that really has none."], "caution": "The crystal's structure or ground state is in some doubt; see the notes after the results.", "values": {"filled_shells": {"Cs 5p": {"electrons_per_atom": 5.9, "centre_eV": -10.43, "lower_mark_eV": -10.8, "upper_mark_eV": -9.9}, "Hf 5d": {"electrons_per_atom": 2.9, "centre_eV": -1.94, "lower_mark_eV": null, "upper_mark_eV": -0.1}, "Sb 5s": {"electrons_per_atom": 1.6, "centre_eV": -9.08, "lower_mark_eV": -10.2, "upper_mark_eV": -7.8}, "Sb 5p": {"electrons_per_atom": 4.3, "centre_eV": -2.25, "lower_mark_eV": -3.5, "upper_mark_eV": -1.6}}, "shares_within_0.3_eV_of_the_valence_band_top_percent": {"Hf 5d": 79, "Sb 5p": 5, "Sb 5s": 2, "the rest": 14}, "shares_within_0.3_eV_of_the_conduction_band_bottom_percent": {"Hf 5d": 64, "Sb 5p": 2, "the rest": 34}, "shares_of_the_highest_filled_state_percent": {"Hf 5d": 83, "Sb 5s": 3, "Sb 5p": 2, "the rest": 12}, "shares_of_the_lowest_empty_state_percent": {"Hf 5d": 55, "the rest": 45}}, "structure": {"cell": {"a": 7.074, "b": 17.588, "c": 6.902}, "sites": [["Cs", "8j", 0.2237, 0.1804, 0], ["Li", "4a", 0, 0, 0.25], ["Hf", "4b", 0.5, 0, 0.25], ["Sb", "8j", 0.2362, 0.4119, 0]], "relaxed_in": "r²SCAN+rVV10", "starting_structure": "a guess, made by putting other elements into another crystal's structure, and relaxing or resizing it with learned potentials"}, "ground_state": {"method": "r²SCAN+rVV10", "program": "our DFT code", "energy_above_hull_meV_per_atom": 1, "magnetic_order": "antiferromagnetic"}, "notes_on_the_results": {"notes": ["Part of Hf 5d lies far down, among the s bands, which pull its lower mark down to −6.1 eV, so that isn't given as a value.", "The highest energy at which Cs 5p holds most of the states is −10.13 eV, and the next band begins 0.40 eV above that.", "The remaining notes are on the crystal's structure and ground state.", "The ground state's band edges weren't searched for again with spin–orbit coupling, so its gap with that may be too wide.", "Calculated moments can open a gap as narrow as this crystal's in one that is really a metal, as r²SCAN's do in TaSe₂, though a real gap may also be wider."]}, "run_times": {"this_property": ["Our DFT code, r²SCAN+rVV10 single point with density of states (24 atoms, 75 k-points, 405-point k-mesh for the density of states, spin-polarised): 6.6 min on 16 vCPUs (Intel Xeon)."]}}